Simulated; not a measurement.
{"formula": "Ra4Ce3O10", "space_group": "I4/mmm", "property": "relaxed structure and formation energy", "method": {"name": "r²SCAN", "program": "dft", "known_error": "On oxides and halides in our tests, it missed measured formation enthalpies by 0.07 eV per atom and volumes by 1% on average."}, "notes": ["A learned potential took the relaxation's first steps, and DFT finished it. No distortion of lower symmetry was looked for, except any that an order of spins or orbitals brings, so the crystal may be unstable against one.", "The values with spin–orbit coupling rest on a further run, with no atom moved. All the others leave it out.", "The hull is built from a list of measured and predicted phases of these elements, in the same method. Most of those were relaxed by a learned potential and then loosely by DFT, which in a few left the potential's cell as it was.", "A label such as Ra1 counts that element's sites, in the structure's order.", "The formation energy is relative to bcc Ra, fcc Ce and O₂ molecules.", "Our list of phases has no other structure of this formula, so none was compared.", "Nearly all the compounds of Ra from which the hull is built are copies of like elements' compounds, so a missing competing phase is likelier than usual.", "Radium has no stable isotope, so this crystal is radioactive.", "The gap in r²SCAN is typically 20 to 30% too narrow, by our tests.", "With spin–orbit coupling a gap in r²SCAN is usually too narrow, so it needn't be nearer the real one than the gap without."], "structure": {"cell": {"a": 4.482, "c": 31.711}, "sites": [["Ra", "4e", 0, 0, 0.2959], ["Ra", "4e", 0, 0, 0.4303], ["Ce", "2a", 0, 0, 0], ["Ce", "4e", 0, 0, 0.1415], ["O", "4c", 0, 0.5, 0], ["O", "4e", 0, 0, 0.0704], ["O", "4e", 0, 0, 0.2117], ["O", "8g", 0, 0.5, 0.1404]], "relaxed_in": "r²SCAN", "before_relaxation": {"source": "a guess, made by putting other elements into another crystal's structure, with its cell estimated from like compounds, by learned potentials and a fit to DFT's volumes", "space_group": "I4/mmm", "cell": {"a": 4.496, "c": 31.562}, "sites": [["Ra", "4e", 0, 0, 0.2954], ["Ra", "4e", 0, 0, 0.4296], ["Ce", "2a", 0, 0, 0], ["Ce", "4e", 0, 0, 0.143], ["O", "4c", 0, 0.5, 0], ["O", "4e", 0, 0, 0.0713], ["O", "4e", 0, 0, 0.2145], ["O", "8g", 0, 0.5, 0.1412]]}}, "values": {"formation_energy_eV_per_atom": -3.27, "energy_above_hull_meV_per_atom": 3, "cohesive_energy_eV_per_atom": 5.99, "band_gap_eV": 2.55, "gap_is_direct": true, "least_direct_gap_eV": 2.55, "density_g_per_cm3": 7.74, "volume_Å3_per_atom": 18.73, "magnetic_order": "none", "formation_energy_with_spin_orbit_eV_per_atom": -3.271, "band_gap_with_spin_orbit_eV": 2.29, "least_direct_gap_with_spin_orbit_eV": 2.35, "dimensions_of_bonding": 3, "is_polar": false, "nearest_neighbours_Å": {"Ce–O": 2.23, "Ra–O": 2.67}, "neighbours": {"Ra1": "9 O (1 at 2.67, 4 at 3.02 and 4 at 3.18 Å)", "Ra2": "12 O (4 at 3.15 and 8 at 3.17 Å) [RaO₁₂ cuboctahedron]", "Ce1 and Ce2": "6 O at 2.23 to 2.25 Å [CeO₆ octahedron]", "O1, O2 and O4": "2 Ce at 2.23 to 2.25 Å (178 to 180° apart) and 4 Ra at 3.02 to 3.17 Å", "O3": "1 Ce at 2.23 Å and 5 Ra (1 at 2.67 and 4 at 3.18 Å)"}, "shortest_distances_of_other_pairs_Å": {"Ra–Ce": 3.74}, "lowest_mixture_of_other_formulas": [{"formula": "Ra3Ce2O7", "space_group": "I4/mmm", "share_of_atoms": 0.706, "formation_energy_eV_per_atom": -3.233, "structure_is_by_analogy": true}, {"formula": "RaCeO3", "space_group": "Imma", "share_of_atoms": 0.294, "formation_energy_eV_per_atom": -3.37, "structure_is_by_analogy": true}], "energy_above_that_mixture_meV_per_atom": 3}, "notes_on_the_results": {"notes": ["Through its 9 O, Ra1 shares faces with 5 Ra and 4 Ce, edges with 4 Ra, and corners with 8 Ra and 1 Ce. Through its 12 O, Ra2 shares faces with 6 Ra and 8 Ce, and corners with 12 Ra. Through its 6 O, Ce1 shares faces with 8 Ra, and corners with 6 Ce (Ce–O–Ce 180°). Through its 6 O, Ce2 shares faces with 8 Ra, and corners with 1 Ra and 5 Ce (Ce–O–Ce 178 to 180°).", "The relaxed crystal is itself among the listed phases, one built by analogy with a form of Ba₄Ce₃O₁₀.", "No moments survive from a start with parallel spins.", "The band gap is direct, at the zone-boundary point k = (0, 0, 1). The conduction bands are as low at the zone-boundary point k = (0.5, 0.5, 0.5), to within 0.01 eV. Here k is in the reciprocal axes of the conventional cell."]}, "run_times": {"relaxation_and_ground_state": ["The learned potential PET-MAD, first guess at the structure, which DFT may not use (17 atoms): 17 s on 4 vCPUs (AMD EPYC).", "r²SCAN single point, 3 runs (17 atoms): from 37 s (25 k-points) to 1.7 min (144 k-points) on 4 vCPUs (Intel Xeon), summing to 3.5 min.", "r²SCAN relaxation (17 atoms, 25 k-points, 7 steps): 2.2 min on 4 vCPUs (Intel Xeon).", "r²SCAN single point with band energies (17 atoms, 25 k-points, bands at 49 k-points): 36 s on 16 vCPUs (Intel Xeon).", "r²SCAN single point with band energies, 2 runs (17 atoms, 25 k-points): 49 s (bands at 21 k-points) and 58 s (bands at 30 k-points) on 4 vCPUs (Intel Xeon).", "r²SCAN+SOC single point with band energies, 2 runs (17 atoms, 25 k-points): 2.4 min (bands at 10 k-points) and 8.2 min (with a search for the band edges over many further k-points) on 16 vCPUs (Intel Xeon).", "Together these used 3.5 vCPU-hours."]}}